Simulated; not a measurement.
{"material": "Pmmn Ag₃Sn(100) on Fm-3m Mg₂Ge(111)", "family": "metals on semiconductors and insulators", "design": {"substrate": "Mg2Ge", "film": "Ag3Sn", "fit": 1}, "method": "One abrupt interface between two stoichiometric slabs in vacuum, at 0 K, with the film strained to the substrate. Indices are on the axes of each space group's standard setting. Each crystal was relaxed beforehand in r²SCAN+rVV10 in VASP. The learned potential PET-MAD ranked its faces and endings, and with D3 chose the arrangement, and but for magnetic metals and some other magnets set the film's thinning and inner displacements and each slab's far face, which DFT holds as they are. r²SCAN+rVV10 in our DFT code (PAW, 480 eV, dipole correction) relaxed up to 6 Å on each side of the interface, and the same atoms of each slab alone, for up to three pairs of endings. The values are those of the pair with the highest work of separation less the cost of its two cuts, which is the potential's less what the bare slabs gain in DFT. Band edges are those of the unstrained bulk crystals in HSE06, plus any spin–orbit shift from r²SCAN in VASP, lined up by the atoms' potentials in each slab's middle, and followed to the interface along any field there.", "check_against_measurements": {"summary": "The barriers were compared with published measurements on 249 pairs, whatever face was measured and with a pair's two barriers related by its measured gap, and were 0.45 eV off for electrons and 0.53 for holes (root mean square), with the largest misses on wide gaps. Their differences between two substrates under one metal beat predicting none, though for electrons only narrowly without the gaps of over 5 eV, but those between two metals on one substrate didn't: they were 0.44 eV off against 0.38, though 70% of those measured at 0.2 eV or more had the right sign. The works were compared with those of 62 pairs, mostly from liquid drops on ceramics or glass and then raised by 28% (the median by which the solid metals' calculated surface energies exceed their liquids' measured surface tensions), and were 0.76 J/m² too high on average, most of all on nitrides, SiC and diamond, and their differences were worse than predicting none (1.04 against 0.54 J/m²). The dipole is unchecked. Where two metals' barriers were calculated to differ by 0.65 eV or more, the measured difference was typically a third of that, so a ranking of metals is the calculation's, and may not hold in real contacts. The 25 electron barriers that were calculated at 0.6 eV or less, with 1.5 eV or more for holes, were 0.5 eV too low on average. About a fifth of the library was added after this comparison: most of its magnets, ordered alloys and semimetals, every crystal of over 24 atoms, and those with Pr, Nd or a noble gas. Eleven electron barriers with those metals, seven of them Cr's, were then 0.77 eV off, or 0.43 without Cr on BN, which was 2.2 eV too low. Three more were stopped unfinished.", "properties": {"electron barrier": {"bar": "missed, with an error in a change of substrate of 0.63 eV, against a bar of 0.40 and 1.31 for predicting no change", "least_change_taken_as_resolved": "0.65 eV"}, "hole barrier": {"bar": "missed, with an error in a change of substrate of 0.80 eV, against a bar of 0.40 and 1.71 for predicting no change", "least_change_taken_as_resolved": "0.8 eV"}}, "failed": {"a barrier's change between two metals on one substrate": "an error of 0.44 eV, against a bar of 0.40 and 0.38 for predicting no change", "work of separation": "an error in a change of 1.04 J/m², against a bar of 0.45 and 0.54 for predicting no change"}}, "warnings": ["Nothing tests how far the two crystals would react in time, or whether this interface could be grown. Other faces, endings or oxygen contents can give very different values."], "caution": "Some of these results are doubtful; see the notes after them.", "substrate": {"formula": "Mg2Ge", "space_group": "Fm-3m", "lattice_lengths_A": [6.343, 6.343, 6.343], "face": "(111)", "cells_in_the_ending": 1, "outer_planes_before_relaxing": "Mg, Ge at 0.9 Å, Mg at 1.8 Å", "on_the_relaxed_bare_face": "each element's outermost atom lies at a depth of 0.0 Å for Mg and 0.7 Å for Ge", "hse06_gap_eV": 0.42, "r2scan_rvv10_gap_without_spin_orbit_coupling_eV": 0.39, "spin_orbit_coupling_included": true, "bare_ionisation_energy_eV": 3.28, "bare_electron_affinity_eV": 2.86}, "film": {"formula": "Ag3Sn", "space_group": "Pmmn", "lattice_lengths_A": [4.764, 6.022, 5.165], "face": "(100)", "cells_in_the_ending": 1, "outer_planes_before_relaxing": "Ag₃Sn, Ag₃Sn at 2.4 Å", "on_the_relaxed_bare_face": "each element's outermost atom lies at a depth of 0.0 Å for Sn and 0.1 Å for Ag", "note": "The lattice lengths are the unstrained crystal's, and the bare levels the strained film's.", "bare_work_function_eV": 4.56}, "fit": "4 cells of Ag₃Sn(100) on 7 of Mg₂Ge(111), with [012] along [2-31], in 121.9 Å² and 227 atoms; the film is strained by −0.5% and −1.5% in the plane and +1.4% along its normal", "values": {"electron_barrier_eV": 0.14, "hole_barrier_eV": 0.28, "work_of_separation_J_per_m2": 0.99, "shortest_distance_across_A": 2.69, "interface_dipole_eV": 1.57}, "standard_errors": {}, "definitions": {"electron_barrier_eV": "The substrate's conduction edge less the Fermi level.", "hole_barrier_eV": "The Fermi level less the substrate's valence edge.", "work_of_separation_J_per_m2": "The energy to part the interface into two relaxed slabs, with the film still strained.", "shortest_distance_across_A": "The shortest distance between an atom of the substrate and one of the film.", "interface_dipole_eV": "How far joining raises the film's levels against the substrate's, from where a common vacuum level puts them."}, "search": ["the learned potential PET-MAD, with D3's dispersion, relaxed 32 placings, and has a work of separation of 1.18 J/m² for this one", "Mg₂Ge ends, before relaxing and in one cell of its face, in Mg, Ge at 0.9 Å, Mg at 1.8 Å", "Ag₃Sn ends, before relaxing and in one cell of its face, in Ag₃Sn, Ag₃Sn at 2.4 Å"], "other_endings": [], "bonding": "shortest distance across 2.69 Å (Ag–Mg, the film's atom first); contacts within 1.17 times their covalent radii and 0.7 Å of both atoms' shortest: Ag–Mg 11.5 per nm² at 2.69–3.33 Å, Sn–Ge 0.8 per nm² at 2.89 Å, Sn–Mg 4.9 per nm² at 2.92–3.26 Å, Ag–Ge 2.5 per nm² at 2.96–3.07 Å", "structure": {"cell_A": [[-2.242, 11.652, 0.0], [-8.97, -7.768, 0.0], [0.0, 0.0, 50.4]], "symbols": "Mg Ge Mg Mg Ge Mg Mg Ge Mg Mg Ge Mg Mg Ge Mg Mg Ge Mg Mg Ge Mg Mg Ge Mg Mg Ge Mg Mg Ge Mg Mg Ge Mg Mg Ge Mg Mg Ge Mg Mg Ge Mg Mg Ge Mg Mg Ge Mg Mg Ge Mg Mg Ge Mg Mg Ge Mg Mg Ge Mg Mg Ge Mg Mg Ge Mg Mg Ge Mg Mg Ge Mg Mg Ge Mg Mg Ge Mg Mg Ge Mg Mg Ge Mg Mg Ge Mg Mg Ge Mg Mg Ge Mg Mg Ge Mg Mg Ge Mg Mg Ge Mg Mg Ge Mg Mg Ge Mg Mg Ge Mg Mg Ge Mg Mg Ge Mg Mg Ge Mg Mg Ge Mg Mg Ge Mg Mg Ge Mg Mg Ge Mg Mg Ge Mg Mg Ge Mg Mg Ge Mg Mg Ge Mg Mg Ge Mg Ag Ag Ag Sn Ag Ag Ag Sn Ag Ag Ag Sn Ag Ag Ag Sn Ag Ag Ag Sn Ag Ag Ag Sn Ag Ag Ag Sn Ag Ag Ag Sn Ag Ag Ag Sn Ag Ag Ag Sn Ag Ag Ag Sn Ag Ag Ag Sn Ag Ag Ag Sn Ag Ag Ag Sn Ag Ag Ag Sn Ag Ag Ag Sn Ag Ag Ag Sn Ag Ag Ag Sn Ag Ag Ag Sn Ag Ag Ag Sn", "substrate_atoms": 147, "positions_from_the_learned_potential_A": [[-6.73, -1.29, 7.21], [-6.73, -3.88, 7.91], [-4.48, -2.59, 8.91], [-6.73, -3.88, 10.71], [-4.48, -2.59, 11.65], [-6.73, -1.29, 12.55], [-4.48, -2.59, 14.38], [-6.73, -1.29, 15.3], [-6.73, -3.88, 16.21], [-6.73, -1.29, 18.04], [-6.73, -3.88, 18.96], [-4.48, -2.59, 19.88], [-6.73, -3.88, 21.71], [-4.48, -2.59, 22.62], [-6.73, -1.29, 23.54], [-4.48, -2.59, 25.37], [-6.72, -1.29, 26.28], [-6.7, -3.89, 27.2], [-6.72, -1.31, 29.04], [-6.7, -3.88, 29.96], [-4.44, -2.51, 30.92], [-8.97, 2.59, 7.21], [-8.97, -0.0, 7.91], [-6.73, 1.3, 8.91], [-8.97, -0.0, 10.71], [-6.73, 1.29, 11.65], [-8.97, 2.59, 12.55], [-6.73, 1.29, 14.38], [-8.97, 2.59, 15.3], [-8.97, -0.0, 16.21], [-8.97, 2.59, 18.04], [-8.97, -0.0, 18.96], [-6.73, 1.29, 19.88], [-8.97, -0.0, 21.71], [-6.73, 1.29, 22.62], [-8.97, 2.59, 23.54], [-6.73, 1.29, 25.37], [-8.97, 2.59, 26.28], [-8.97, -0.0, 27.16], [-8.96, 2.59, 29.03], [-8.96, -0.01, 29.89], [-6.72, 1.3, 30.89], [-4.49, 2.59, 7.21], [-4.49, -0.0, 7.91], [-2.24, 1.3, 8.91], [-4.48, -0.0, 10.71], [-2.24, 1.29, 11.65], [-4.48, 2.59, 12.55], [-2.24, 1.29, 14.38], [-4.48, 2.59, 15.3], [-4.48, -0.0, 16.21], [-4.48, 2.59, 18.04], [-4.48, -0.0, 18.96], [-2.24, 1.29, 19.88], [-4.48, -0.0, 21.71], [-2.24, 1.29, 22.62], [-4.48, 2.59, 23.54], [-2.24, 1.29, 25.37], [-4.49, 2.6, 26.29], [-4.48, 0.02, 27.2], [-4.52, 2.63, 29.04], [-4.49, 0.02, 29.95], [-2.25, 1.33, 30.69], [-6.73, 6.47, 7.21], [-6.73, 3.88, 7.91], [-4.48, 5.18, 8.91], [-6.73, 3.88, 10.71], [-4.48, 5.18, 11.65], [-6.73, 6.47, 12.55], [-4.48, 5.18, 14.38], [-6.73, 6.47, 15.3], [-6.73, 3.88, 16.21], [-6.73, 6.47, 18.04], [-6.73, 3.88, 18.96], [-4.48, 5.18, 19.88], [-6.73, 3.88, 21.71], [-4.48, 5.18, 22.62], [-6.73, 6.47, 23.54], [-4.48, 5.18, 25.37], [-6.72, 6.47, 26.28], [-6.75, 3.91, 27.21], [-6.74, 6.48, 29.06], [-6.77, 3.9, 30.0], [-4.48, 5.15, 30.9], [-8.97, -5.18, 7.21], [-0.0, -0.0, 7.91], [-8.97, 5.18, 8.91], [-11.21, 3.88, 10.71], [-8.97, 5.18, 11.65], [-8.97, -5.18, 12.55], [-8.97, 5.18, 14.38], [-8.97, -5.18, 15.3], [0.0, 0.0, 16.21], [-8.97, -5.18, 18.04], [0.0, 0.0, 18.96], [-8.97, 5.18, 19.88], [0.0, 0.0, 21.71], [-8.97, 5.18, 22.62], [-8.97, -5.18, 23.54], [-8.97, 5.18, 25.37], [-8.96, -5.18, 26.27], [-0.02, -0.01, 27.17], [-8.94, -5.16, 29.01], [-0.02, -0.02, 29.89], [-9.06, 5.16, 30.9], [-2.24, 6.47, 7.21], [-2.24, 3.88, 7.91], [-8.97, -2.59, 8.91], [-2.24, 3.88, 10.71], [-8.97, -2.59, 11.65], [-2.24, 6.47, 12.55], [-8.97, -2.59, 14.38], [-2.24, 6.47, 15.3], [-2.24, 3.88, 16.21], [-2.24, 6.47, 18.04], [-2.24, 3.88, 18.96], [-8.97, -2.59, 19.88], [-2.24, 3.88, 21.71], [-8.97, -2.59, 22.62], [-2.24, 6.47, 23.54], [-8.97, -2.59, 25.37], [-2.25, 6.47, 26.29], [-2.23, 3.88, 27.21], [-2.24, 6.46, 29.06], [-2.23, 3.89, 29.96], [-8.96, -2.65, 30.89], [-2.24, -1.29, 7.21], [-4.49, 7.77, 7.91], [-2.24, 9.06, 8.91], [-4.48, 7.77, 10.71], [-2.24, 9.06, 11.65], [-2.24, -1.29, 12.55], [-2.24, 9.06, 14.38], [-2.24, -1.29, 15.3], [-4.48, 7.77, 16.21], [-2.24, -1.29, 18.04], [-4.48, 7.77, 18.96], [-2.24, 9.06, 19.88], [-4.48, 7.77, 21.71], [-2.24, 9.06, 22.62], [-2.24, -1.29, 23.54], [-2.24, 9.06, 25.37], [-2.26, -1.31, 26.28], [-4.49, 7.74, 27.23], [-2.25, -1.32, 29.02], [-4.48, 7.75, 30.04], [-2.21, 9.07, 30.83], [-7.84, -5.95, 42.95], [-7.29, 4.77, 42.93], [-9.55, 2.81, 42.93], [-1.11, -0.12, 43.19], [-10.1, 1.19, 40.55], [-8.4, 6.09, 40.56], [-10.7, 4.1, 40.56], [-7.88, 3.16, 40.53], [-7.84, -5.94, 38.12], [-7.32, 4.77, 38.12], [-9.55, 2.83, 38.12], [-1.13, -0.1, 38.12], [-10.05, 1.24, 35.77], [-8.37, 6.08, 35.71], [-10.72, 4.08, 35.71], [-7.87, 3.24, 35.7], [-7.86, -5.97, 33.46], [-7.02, 4.66, 32.81], [-9.4, 2.86, 33.27], [-0.9, -0.14, 32.86], [-3.35, -2.07, 42.95], [-2.81, 8.65, 42.93], [-5.07, 6.69, 42.93], [-5.6, -4.0, 43.19], [-5.61, 5.08, 40.55], [-3.91, 9.97, 40.56], [-6.21, 7.98, 40.56], [-3.39, 7.04, 40.53], [-3.36, -2.06, 38.12], [-2.83, 8.65, 38.12], [-5.07, 6.71, 38.12], [-5.62, -3.98, 38.12], [-5.64, 5.13, 35.53], [-3.9, 9.97, 35.78], [-6.18, 8.0, 35.63], [-3.46, 7.02, 35.65], [-3.22, -1.81, 33.43], [-2.7, 8.69, 33.48], [-5.08, 7.07, 32.89], [-5.78, -4.12, 33.0], [-6.72, 1.82, 42.95], [-3.93, 0.88, 42.93], [-6.19, -1.08, 42.93], [-8.96, -0.12, 43.19], [-6.74, -2.69, 40.55], [-5.03, 2.2, 40.56], [-7.33, 0.21, 40.56], [-4.51, -0.72, 40.53], [-6.72, 1.82, 38.12], [-3.96, 0.89, 38.12], [-6.19, -1.06, 38.12], [-8.98, -0.1, 38.12], [-6.71, -2.71, 35.76], [-5.04, 2.17, 35.78], [-7.35, 0.12, 35.76], [-4.52, -0.66, 35.67], [-6.77, 1.74, 33.56], [-4.2, 0.77, 32.65], [-6.19, -1.17, 33.3], [-8.96, -0.1, 32.79], [-2.23, 5.7, 42.95], [-8.41, -3.0, 42.93], [-1.7, 2.81, 42.93], [-4.48, 3.77, 43.19], [-2.25, 1.19, 40.55], [-9.52, -1.68, 40.56], [-2.85, 4.1, 40.56], [-9.0, -4.61, 40.53], [-2.23, 5.71, 38.12], [-8.44, -3.0, 38.12], [-1.7, 2.83, 38.12], [-4.5, 3.78, 38.12], [-2.31, 1.21, 35.45], [-9.62, -1.66, 35.75], [-2.82, 4.1, 35.67], [-9.06, -4.63, 35.74], [-2.28, 5.77, 33.2], [-8.44, -2.92, 33.54], [-1.55, 2.97, 32.91], [-4.37, 3.54, 33.35]], "relaxed_positions_A": [[-6.73, -1.29, 7.21], [-6.73, -3.88, 7.91], [-4.48, -2.59, 8.91], [-6.73, -3.88, 10.71], [-4.48, -2.59, 11.65], [-6.73, -1.29, 12.55], [-4.48, -2.59, 14.38], [-6.73, -1.29, 15.3], [-6.73, -3.88, 16.21], [-6.73, -1.29, 18.04], [-6.73, -3.88, 18.96], [-4.48, -2.59, 19.88], [-6.73, -3.88, 21.71], [-4.48, -2.59, 22.62], [-6.73, -1.29, 23.54], [-4.48, -2.59, 25.37], [-6.72, -1.29, 26.29], [-6.71, -3.88, 27.19], [-6.72, -1.29, 29.06], [-6.73, -3.86, 29.95], [-4.5, -2.55, 30.9], [-8.97, 2.59, 7.21], [-8.97, -0.0, 7.91], [-6.73, 1.3, 8.91], [-8.97, -0.0, 10.71], [-6.73, 1.29, 11.65], [-8.97, 2.59, 12.55], [-6.73, 1.29, 14.38], [-8.97, 2.59, 15.3], [-8.97, 0.0, 16.21], [-8.97, 2.59, 18.04], [-8.97, 0.0, 18.96], [-6.73, 1.29, 19.88], [-8.97, 0.0, 21.71], [-6.73, 1.29, 22.62], [-8.97, 2.59, 23.54], [-6.73, 1.29, 25.37], [-8.97, 2.59, 26.27], [-8.97, -0.0, 27.16], [-8.97, 2.62, 29.03], [-8.97, 0.01, 29.88], [-6.73, 1.31, 30.87], [-4.49, 2.59, 7.21], [-4.49, -0.0, 7.91], [-2.24, 1.3, 8.91], [-4.48, -0.0, 10.71], [-2.24, 1.29, 11.65], [-4.48, 2.59, 12.55], [-2.24, 1.29, 14.38], [-4.48, 2.59, 15.3], [-4.48, 0.0, 16.21], [-4.48, 2.59, 18.04], [-4.48, 0.0, 18.96], [-2.24, 1.29, 19.88], [-4.48, 0.0, 21.71], [-2.24, 1.29, 22.62], [-4.48, 2.59, 23.54], [-2.24, 1.29, 25.37], [-4.49, 2.6, 26.3], [-4.48, 0.02, 27.22], [-4.5, 2.63, 29.08], [-4.48, 0.03, 30.02], [-2.21, 1.33, 30.8], [-6.73, 6.47, 7.21], [-6.73, 3.88, 7.91], [-4.48, 5.18, 8.91], [-6.73, 3.88, 10.71], [-4.48, 5.18, 11.65], [-6.73, 6.47, 12.55], [-4.48, 5.18, 14.38], [-6.73, 6.47, 15.3], [-6.73, 3.88, 16.21], [-6.73, 6.47, 18.04], [-6.73, 3.88, 18.96], [-4.48, 5.18, 19.88], [-6.73, 3.88, 21.71], [-4.48, 5.18, 22.62], [-6.73, 6.47, 23.54], [-4.48, 5.18, 25.37], [-6.72, 6.48, 26.29], [-6.74, 3.91, 27.22], [-6.74, 6.49, 29.08], [-6.77, 3.91, 30.01], [-4.48, 5.15, 30.89], [-8.97, -5.18, 7.21], [-0.0, -0.0, 7.91], [-8.97, 5.18, 8.91], [-11.21, 3.88, 10.71], [-8.97, 5.18, 11.65], [-8.97, -5.18, 12.55], [-8.97, 5.18, 14.38], [-8.97, -5.18, 15.3], [0.0, 0.0, 16.21], [-8.97, -5.18, 18.04], [0.0, 0.0, 18.96], [-8.97, 5.18, 19.88], [0.0, 0.0, 21.71], [-8.97, 5.18, 22.62], [-8.97, -5.18, 23.54], [-8.97, 5.18, 25.37], [-8.96, -5.18, 26.26], [-0.01, -0.01, 27.18], [-8.95, -5.17, 29.02], [-0.01, 0.01, 29.9], [-9.04, 5.2, 30.89], [-2.24, 6.47, 7.21], [-2.24, 3.88, 7.91], [-8.97, -2.59, 8.91], [-2.24, 3.88, 10.71], [-8.97, -2.59, 11.65], [-2.24, 6.47, 12.55], [-8.97, -2.59, 14.38], [-2.24, 6.47, 15.3], [-2.24, 3.88, 16.21], [-2.24, 6.47, 18.04], [-2.24, 3.88, 18.96], [-8.97, -2.59, 19.88], [-2.24, 3.88, 21.71], [-8.97, -2.59, 22.62], [-2.24, 6.47, 23.54], [-8.97, -2.59, 25.37], [-2.25, 6.48, 26.29], [-2.23, 3.88, 27.2], [-2.26, 6.48, 29.07], [-2.23, 3.89, 29.97], [-9.0, -2.62, 30.85], [-2.24, -1.29, 7.21], [-4.49, 7.77, 7.91], [-2.24, 9.06, 8.91], [-4.48, 7.77, 10.71], [-2.24, 9.06, 11.65], [-2.24, -1.29, 12.55], [-2.24, 9.06, 14.38], [-2.24, -1.29, 15.3], [-4.48, 7.77, 16.21], [-2.24, -1.29, 18.04], [-4.48, 7.77, 18.96], [-2.24, 9.06, 19.88], [-4.48, 7.77, 21.71], [-2.24, 9.06, 22.62], [-2.24, -1.29, 23.54], [-2.24, 9.06, 25.37], [-2.25, -1.31, 26.29], [-4.49, 7.76, 27.24], [-2.26, -1.3, 29.07], [-4.48, 7.77, 30.09], [-2.21, 9.13, 30.83], [-7.82, -5.97, 42.95], [-7.28, 4.75, 42.92], [-9.54, 2.79, 42.92], [-1.1, -0.13, 43.18], [-10.09, 1.18, 40.55], [-8.38, 6.07, 40.56], [-10.68, 4.08, 40.56], [-7.86, 3.14, 40.53], [-7.83, -5.96, 38.12], [-7.31, 4.75, 38.12], [-9.54, 2.81, 38.12], [-1.12, -0.12, 38.12], [-10.06, 1.2, 35.75], [-8.37, 6.05, 35.72], [-10.69, 4.07, 35.7], [-7.87, 3.19, 35.73], [-7.81, -5.94, 33.4], [-7.12, 4.69, 32.91], [-9.48, 2.87, 33.26], [-1.01, -0.08, 33.15], [-3.34, -2.08, 42.95], [-2.79, 8.63, 42.92], [-5.05, 6.67, 42.92], [-5.59, -4.02, 43.18], [-5.6, 5.06, 40.55], [-3.9, 9.96, 40.56], [-6.2, 7.96, 40.56], [-3.38, 7.03, 40.53], [-3.34, -2.08, 38.12], [-2.82, 8.64, 38.12], [-5.05, 6.7, 38.12], [-5.61, -4.0, 38.12], [-5.65, 5.1, 35.58], [-3.9, 9.95, 35.75], [-6.14, 7.95, 35.66], [-3.41, 7.0, 35.67], [-3.26, -1.93, 33.38], [-2.73, 8.65, 33.44], [-5.04, 6.94, 32.99], [-5.68, -4.07, 33.17], [-6.7, 1.8, 42.95], [-3.91, 0.87, 42.92], [-6.17, -1.09, 42.92], [-8.95, -0.13, 43.18], [-6.72, -2.71, 40.55], [-5.02, 2.19, 40.56], [-7.32, 0.2, 40.56], [-4.5, -0.74, 40.53], [-6.71, 1.81, 38.12], [-3.94, 0.87, 38.12], [-6.18, -1.07, 38.12], [-8.97, -0.12, 38.12], [-6.69, -2.71, 35.72], [-5.03, 2.15, 35.75], [-7.32, 0.12, 35.76], [-4.51, -0.71, 35.67], [-6.79, 1.77, 33.52], [-4.12, 0.8, 32.86], [-6.21, -1.11, 33.28], [-8.97, -0.06, 32.77], [-2.22, 5.69, 42.95], [-8.4, -3.02, 42.92], [-1.69, 2.79, 42.92], [-4.46, 3.75, 43.18], [-2.24, 1.18, 40.55], [-9.5, -1.7, 40.56], [-2.84, 4.08, 40.56], [-8.99, -4.63, 40.53], [-2.22, 5.69, 38.12], [-8.43, -3.02, 38.12], [-1.69, 2.81, 38.12], [-4.48, 3.77, 38.12], [-2.29, 1.2, 35.6], [-9.56, -1.7, 35.74], [-2.77, 4.08, 35.67], [-9.0, -4.65, 35.74], [-2.21, 5.74, 33.22], [-8.42, -2.96, 33.46], [-1.63, 2.91, 33.12], [-4.44, 3.64, 33.38]], "largest_force_eV_per_A": 0.035}, "notes_on_the_results": {"known_limit": "Against measurements of liquid metals on crystals with a gap, this method's works of separation did worse than predicting no change. They are those of ideal, clean faces, and can be many times the measured ones, above all on diamond, SiC and nitrides. Our DFT code often warns that a k-mesh, which is shifted off Γ, lacks the crystal's symmetry. For 107 bulk crystals with that warning, the HSE06 gaps were within 0.1 eV of VASP's. Its effect on the slabs is untested. "}, "run_times": ["structure search with the learned potential PET-MAD and D3 (227 atoms): 275 s on 16 vCPUs (AMD EPYC).", "r²SCAN+rVV10 potentials and edges of a bulk crystal in our DFT code (3 atoms): 4 s on 16 vCPUs (AMD EPYC).", "HSE06 band edges of a bulk crystal in our DFT code (3 atoms): 9 s on 16 vCPUs (AMD EPYC).", "r²SCAN+rVV10 relaxation of a slab in our DFT code, 3 runs (80 to 227 atoms): 195 to 1,270 s each on 16 vCPUs (Intel Xeon).", "r²SCAN+rVV10 single point of a slab in our DFT code (227 atoms): 730 s on 60 vCPUs (Intel Xeon).", "r²SCAN+rVV10 single point of a slab in our DFT code, 2 runs (80 to 147 atoms): 265 to 612 s each on 16 vCPUs (Intel Xeon)."]}